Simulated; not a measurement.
{"property": "local vibrational modes of a defect", "host": "wurtzite GaN", "formula": "GaN", "defect": "a vacancy of N paired with an interstitial H", "symbol": "v_N–H_i", "charge": "0", "space_group_of_the_host": "P6_3mc", "series": ["Local modes of an interstitial H paired with another defect, in wurtzite GaN", "Local modes of v_N–H_i in wurtzite GaN, by charge", "Local modes of v_N–H_i(0) across hosts"], "method": "Every value is calculated by DFT, and not measured, in the plane-wave PAW program VASP 6.6.1, and is in the meta-GGA r²SCAN unless it's under another method's name. The cell has 72 sites, on the lattice of r²SCAN in our DFT code, with one mean-value k-point, a cutoff of 500 eV and the PAW files Ga_d_GW, H_GW and N_GW_new. Each run began with a rough one in PBEsol. The form and spin that it starts from were the lowest at this charge in HSE06, in a search of many sites, shapes and spins in our DFT code, on an earlier build, in which this charge is stable for some Fermi levels. That leaves out states whose carrier spreads into the host's bands. Such a search misses a lower form in about 4% of cases. r²SCAN relaxed that start, and moved the light atom (H#1) by ±0.02 Å along three axes. The other force constants began as the perfect supercell's in r²SCAN, with guessed springs for new bonds. Those that a local mode needs were then calculated, by further moves along it, until at least 95% of it lay along calculated moves. That analysis is by our own code. To compare methods, the screened hybrid HSE06 and the GGAs PBEsol and RPBE were each set to relax the defect in that cell, and to move it there along the highest of those modes, up to three (only the highest of a degenerate set), allowing for a small change in their shape. All keep that one lattice. Each method's own would change its values. A stretch's anharmonic levels solve Schrödinger's equation on r²SCAN's curve along that mode alone. That leaves out its coupling to bends, rotation and the neighbours' own motion, which matters most for H between two atoms or in a strong hydrogen bond. There is no dispersion term, spin–orbit coupling, temperature or zero-point expansion of the lattice.", "lab_check": "For modes of H, r²SCAN passed a check against 43 measured lines, mostly stretches, in Si, Ge, III–V and II–VI compounds and oxides. Taking the anharmonic fundamental where one is given, it was 3.3% off on average and 12% at worst, and its changes between defects in one host were 15% off, with the right sign in all 61 that were over 3%. Ten of those stretches have only a harmonic value, which was 5% too high on average. With the same anharmonic shifts, HSE06 was about 4% off (mostly too high), PBEsol 6% (mostly too low) and RPBE 3%. Over both H and heavier atoms, 45 isotope shifts were 4.6% off. Most of the measured lines were read in abstracts, reviews and tables, and no mode in a gap of the host's bands was among them.", "known_error": "In 95 defects in oxides, nitrides and other crystals with wide gaps, a cell of about twice this size changed local modes by 0.5% on average and 2.6% at most, but for one that relaxed otherwise. A 2×2×2 k-mesh changed those of about 120 defects by 0.2% on average and 3% at most. Harder PAW files at 950 eV changed 115 defects' modes by 0.5% on average and 7% at most. Moving every atom changed three defects' by at most 0.2%. A mode near a band's edge can count as local in one cell and not in another, and one can be missed if it's weakly localised, above all in a gap, or if it lies mostly on a displaced neighbour. Under 1,000 cm⁻¹ HSE06's values, which come from its forces, are now and then rough. ", "definitions": "A local mode here lies outside the perfect crystal's phonon bands (over 1% above their top, or in a gap and 2.5% clear of them), and has at least 30% of its kinetic energy on the light atoms and their neighbours. The defect's other atoms may have modes of their own, which are given apart, and only where they were calculated and lie over 2% above the bands. The point group is that of the atoms within about 3 Å of the defect, to 0.05 Å. Modes that it makes degenerate are given as one, at their mean, since the cell's shape and its k-points can split them, and can lower the point group too. Wavenumbers are harmonic unless they're called anharmonic, and are for each element's commonest isotope. Whether a mode shows in infrared absorption or Raman scattering isn't calculated. A light atom's force constants and own wavenumbers are with every other atom held, along its three principal axes, and aren't lines of a spectrum. Its quartiles are those of the wavenumbers among which its kinetic energy along that axis is shared once all atoms move. Inside the host's bands these are rough, since they rest mostly on the perfect crystal's force constants, and are no sharp lines. A small v is a vacancy.", "structure_in_r²SCAN": {"shape": "One H lies between the sites, with 2 Ga at 1.66 to 1.68 Å. A 4-fold site of N is empty, 1.17 Å from the H.", "point_group": "Cs", "atoms_Å": {"H#1": "0.000 0.000 0.000", "Ga#2": "1.660 -0.087 0.090", "Ga#3": "-1.672 -0.074 0.082", "N#4": "1.615 0.040 2.007", "N#5": "1.615 -1.858 -0.649", "N#6": "-1.628 -1.845 -0.660", "N#7": "-1.632 0.054 2.000"}, "largest_force_left_eV/Å": 0.007}, "electrons_in_r²SCAN": {"net_spin_μB": 0, "least_gap_within_one_spin_at_the_k_point_eV": 2.29, "energies_of_other_net_spins_above_it_unrelaxed_eV": {"2 μB": 2.06}}, "top_of_the_host's_phonon_bands_in_r²SCAN": "742 cm⁻¹, from the force constants of a perfect cell of 156 sites. Those lack the long-range field of the longest longitudinal optical waves, which may lie higher, or in a gap. Without that field a gap among the optical bands can also close, and a mode in it then isn't listed.", "local_modes": [{"r²SCAN_wavenumber_cm⁻¹": 1788, "degeneracy": 1, "lies": "141% above the host's phonon bands", "motion": "H#1 moves to and fro between Ga#2 and Ga#3, lengthening one distance as it shortens the other: an asymmetric stretch.", "shares_of_its_kinetic_energy": {"H#1": 0.98}, "moves_for_a_longest_of_1": {"H#1": "-1.00 0.02 -0.01"}, "changes_of_bonds_with_those_moves": {"H#1–Ga#2": 1.0, "H#1–Ga#3": -1.0}, "direction_of_H#1's_move": "89° from the c axis", "isotopes_in_r²SCAN": [{"change": "D in place of H at H#1", "wavenumber_cm⁻¹": 1276, "shift_cm⁻¹": -511.6, "ratio_of_H's_to_D's": 1.401}], "anharmonic_in_r²SCAN": {"fundamental_cm⁻¹": "not given, as the stretch pulls on the neighbours too hard for one coordinate to describe it, which makes its harmonic value rough too", "change_in_Ga#2–H#1_in_Å_and_energy_in_eV": ["-0.347 0.948", "-0.173 0.194", "0.000 0.000", "0.173 0.192", "0.347 0.911"]}, "by_method_cm⁻¹": {"r²SCAN": 1788, "HSE06": 1750, "PBEsol": 1735, "RPBE": 1790}, "methods'_range_as_%_of_their_mean": 3.1}, {"r²SCAN_wavenumber_cm⁻¹": 855, "degeneracy": 1, "lies": "15% above the host's phonon bands", "motion": "H#1 moves across its bonds to Ga#2 and Ga#3: a bend, or wag.", "shares_of_its_kinetic_energy": {"H#1": 0.79, "N#6": 0.07, "N#5": 0.07}, "moves_for_a_longest_of_1": {"H#1": "0.02 0.99 -0.16", "N#5": "0.06 -0.05 -0.02", "N#6": "-0.06 -0.05 -0.02"}, "direction_of_H#1's_move": "81° from the c axis", "isotopes_in_r²SCAN": [{"change": "D in place of H at H#1", "no_value": "It then mixes with other modes, or no longer counts as local."}], "by_method_cm⁻¹": {"r²SCAN": 855, "HSE06": 842, "PBEsol": 798, "RPBE": 817}, "methods'_range_as_%_of_their_mean": 6.9}, {"r²SCAN_wavenumber_cm⁻¹": 818, "degeneracy": 1, "lies": "10% above the host's phonon bands", "motion": "H#1 moves across its bonds to Ga#2 and Ga#3: a bend, or wag.", "shares_of_its_kinetic_energy": {"H#1": 0.67, "N#4": 0.12, "N#7": 0.11, "N#5": 0.03, "N#6": 0.03}, "moves_for_a_longest_of_1": {"H#1": "0.01 -0.15 -0.99", "N#4": "0.08 0.02 0.08", "N#5": "-0.04 0.04 -0.01", "N#6": "0.04 0.04 -0.01", "N#7": "-0.08 0.01 0.08"}, "direction_of_H#1's_move": "8° from the c axis", "isotopes_in_r²SCAN": [{"change": "D in place of H at H#1", "no_value": "It then mixes with other modes, or no longer counts as local."}], "by_method_cm⁻¹": {"r²SCAN": 818, "HSE06": 806, "PBEsol": 756, "RPBE": 760}, "methods'_range_as_%_of_their_mean": 7.9}], "light_atoms_in_r²SCAN": [{"atom": "H#1", "neighbours_Å": {"Ga#2": 1.665, "Ga#3": 1.676}, "angle_between_them_°": 172, "principal_axes": [{"axis": "-1.00 0.02 -0.01", "force_constant_eV/Å²": 11.7, "own_wavenumber_cm⁻¹": 1774, "quartiles_cm⁻¹": [1790, 1790, 1790]}, {"axis": "0.02 0.97 -0.25", "force_constant_eV/Å²": 2.42, "own_wavenumber_cm⁻¹": 809, "quartiles_cm⁻¹": [860, 860, 860]}, {"axis": "-0.01 0.25 0.97", "force_constant_eV/Å²": 2.07, "own_wavenumber_cm⁻¹": 747, "quartiles_cm⁻¹": [620, 820, 820]}], "harmonic_zero_point_energy_saved_by_D_meV": 60}], "bonds_by_method_Å": {"mean from H#1 to Ga#2 and Ga#3": {"r²SCAN": 1.67, "HSE06": 1.678, "PBEsol": 1.678, "RPBE": 1.667}}, "host_crystal": {"primitive_cell_Å": ["3.1839 0.0000 0.0000", "-1.5920 2.7574 0.0000", "0.0000 0.0000 5.1846"], "supercell_matrices": {"72 sites": [[-2, 1, 1], [2, -1, 1], [3, 3, 1]]}}, "run_times": ["r²SCAN relaxation, force constants and local modes, in VASP, in the small cell (72 atoms): 1,697 s on 16 vCPUs (Intel Xeon).", "HSE06 relaxation and displacements, in VASP, in the small cell (72 atoms): 2,148 s on 32 vCPUs (Intel Xeon).", "PBEsol relaxation and displacements, in VASP, in the small cell (72 atoms): 458 s on 16 vCPUs (AMD EPYC).", "RPBE relaxation and displacements, in VASP, in the small cell (72 atoms): 507 s on 16 vCPUs (AMD EPYC).", "r²SCAN single point at another spin, in VASP, in the small cell (72 atoms): 221 s on 16 vCPUs (AMD EPYC)."]}